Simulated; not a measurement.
{"formula": "Rb5Se3", "space_group": "I4/m", "property": "orbital make-up of the electronic states", "method": {"name": "r²SCAN+rVV10, with Löwdin's projections of the states", "program": "our DFT code", "known_error": "In our tests on 61 crystals, our DFT code and VASP agreed within 0.05 eV on a centre and 1 point on a share nine times in ten, but another choice of orbitals often changes a share by 10 to 60% of itself, and typically moves a centre by 0.1 eV, or by 0.3 for an early metal's d and 0.7 for a metal's p."}, "notes": ["Our DFT code projects the states on free atoms' orbitals, made orthogonal by Löwdin's method, and our own script averages over energy, so counts and shares are approximate.", "A shell's centre is the mean energy of the middle 80% of its filled states, over all its element's atoms, and its marks are the means around their 10% and 90% points. Its count includes its share of the bonds, so a formally empty shell has one too.", "Energies are from the valence-band top, and states are counted down to −17 eV. A shell may have gaps between its marks, so its centre is a mean and needn't be a level. Weight in a distant band can pull a mark far out, and the centre too.", "The shares of the highest filled and the lowest empty state are means over any states that are degenerate with them. Those within 0.3 eV can differ, since a flatter band nearby can outweigh that state.", "The rest of the states lies in shells that aren't named, such as most elements' outer s, or in no orbital, as between the atoms. Most metals' empty p shells aren't projected on, so their neighbours' counts and shares take in part of that weight.", "These states are calculated without spin–orbit coupling, which would split Rb 4p and Se 4p."], "caution": "The crystal's structure or ground state is in some doubt; see the notes after the results.", "structure": {"cell": {"a": 13.352, "c": 6.298}, "sites": [["Rb", "4d", 0, 0.5, 0.25], ["Rb", "8h", 0.0877, 0.2148, 0], ["Rb", "8h", 0.2741, 0.4076, 0], ["Se", "4e", 0, 0, 0.3076], ["Se", "8h", 0.1548, 0.6566, 0]], "relaxed_in": "r²SCAN+rVV10", "starting_structure": "a guess, made by putting other elements into another crystal's structure, and relaxing or resizing it with learned potentials"}, "values": {"filled_shells": {"Rb 4p": {"electrons_per_atom": 6.0, "centre_eV": -11.01, "lower_mark_eV": -11.5, "upper_mark_eV": -10.6}, "Se 4p": {"electrons_per_atom": 5.2, "centre_eV": -0.73, "lower_mark_eV": -2.9, "upper_mark_eV": -0.1}}, "shares_within_0.3_eV_of_the_valence_band_top_percent": {"Se 4p": 94, "the rest": 6}, "shares_within_0.3_eV_of_the_conduction_band_bottom_percent": {"Se 4p": 78, "the rest": 22}, "shares_of_the_highest_filled_state_percent": {"Se 4p": 96, "the rest": 4}, "shares_of_the_lowest_empty_state_percent": {"Se 4p": 78, "the rest": 22}}, "ground_state": {"method": "r²SCAN+rVV10", "program": "our DFT code", "energy_above_hull_meV_per_atom": 0, "magnetic_order": "none"}, "notes_on_the_results": {"notes": ["The highest energy at which Rb 4p holds most of the states is −10.37 eV, with no empty range between that and the next filled states.", "The remaining notes are on the crystal's structure and ground state.", "At its size, the gap in r²SCAN+rVV10 is typically 20 to 40% too narrow, by our tests, and can be under half the real one."]}, "run_times": {"this_property": ["Our DFT code, r²SCAN+rVV10 single point with density of states (16 atoms, 5×5×5 k-mesh, 10×10×10 k-mesh for the density of states): 81 s on 16 vCPUs (Intel Xeon)."]}}